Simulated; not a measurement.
{"formula": "Zr2Ir5Al", "space_group": "Pbam", "property": "orbital make-up of the electronic states", "method": {"name": "r²SCAN, with Löwdin's projections of the states", "program": "our DFT code", "known_error": "In our tests on 61 crystals, our DFT code and VASP agreed within 0.05 eV on a centre and 1 point on a share nine times in ten, but another choice of orbitals often changes a share by 10 to 60% of itself, and typically moves a centre by 0.1 eV, or by 0.3 for an early metal's d and 0.7 for a metal's p."}, "notes": ["Our DFT code projects the states on free atoms' orbitals, made orthogonal by Löwdin's method, and our own script averages over energy, so counts and shares are approximate.", "A shell's centre is the mean energy of the middle 80% of its filled states, over all its element's atoms, and its marks are the means around their 10% and 90% points. Its count includes its share of the bonds, so a formally empty shell has one too.", "Energies are from the Fermi level, and states are counted down to −12 eV, or −17 for Zr 4d and Al 3p. A shell may have gaps between its marks, so its centre is a mean and needn't be a level. Weight in a distant band can pull a mark far out, and the centre too.", "Densities of states are of both spins, and are converged to about 5%, except beside narrow peaks and in dips. Those at the Fermi level are averaged over about 0.1 eV, so beside a steep edge they take in its tail.", "The rest of the states lies in shells that aren't named, such as most elements' outer s, or in no orbital, as between the atoms. Most metals' empty p shells aren't projected on, so their neighbours' counts and shares take in part of that weight.", "These states are calculated without spin–orbit coupling, which would split Ir 5d."], "values": {"filled_shells": {"Zr 4d": {"electrons_per_atom": 3.0, "centre_eV": -3.53, "lower_mark_eV": -6.0, "upper_mark_eV": -1.1}, "Ir 5d": {"electrons_per_atom": 8.0, "centre_eV": -3.1, "lower_mark_eV": -5.3, "upper_mark_eV": -1.1}, "Al 3p": {"electrons_per_atom": 2.3, "centre_eV": -3.87, "lower_mark_eV": -6.7, "upper_mark_eV": -1.0}}, "states_at_the_fermi_level_per_eV_per_atom": 0.5, "mean_states_per_eV_per_atom_in_ranges_from_the_fermi_level": {"−1.5 to 0 eV": 0.78, "−0.3 to 0 eV": 0.37, "0 to 0.3 eV": 0.36, "0 to 1.5 eV": 0.3}, "shares_at_the_fermi_level_percent": {"Ir 5d": 80, "Zr 4d": 7, "Al 3p": 3, "the rest": 10}, "states_at_the_fermi_level_per_eV_per_atom_of_its_element": {"Zr 4d": 0.14, "Ir 5d": 0.63, "Al 3p": 0.14}}, "structure": {"cell": {"a": 5.548, "b": 11.016, "c": 4.075}, "sites": [["Zr", "4g", 0.1921, 0.1379, 0], ["Ir", "2b", 0, 0, 0.5], ["Ir", "4g", 0.1944, 0.3895, 0], ["Ir", "4h", 0.055, 0.7513, 0.5], ["Al", "2d", 0, 0.5, 0.5]], "relaxed_in": "r²SCAN", "starting_structure": "a guess, made by putting other elements into another crystal's structure, and relaxing or resizing it with learned potentials"}, "ground_state": {"method": "r²SCAN", "program": "our DFT code", "energy_above_hull_meV_per_atom": 0, "magnetic_order": "none"}, "notes_on_the_results": {"notes": ["Within 1.5 eV of the Fermi level the density of states, per eV and atom and averaged over about 0.1 eV, is highest (1.20) at −1.30 eV. Within 1.5 eV of the Fermi level it is lowest (0.071) at +0.90 eV."]}, "run_times": {"this_property": ["Our DFT code, r²SCAN single point with density of states (16 atoms, 252 k-points, 1,152-point k-mesh for the density of states): 46 s on 16 vCPUs (AMD EPYC)."]}}